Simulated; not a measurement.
{"material": "F-43m InSb(110) on Pnma GeS(001)", "family": "junctions of semiconductors and insulators", "design": {"substrate": "GeS", "film": "InSb", "fit": 1}, "method": "One abrupt interface between two stoichiometric slabs in vacuum, at 0 K, with the film strained to the substrate. Indices are on the axes of each space group's standard setting. Each crystal was relaxed beforehand in r²SCAN+rVV10 in VASP. The learned potential PET-MAD ranked its faces and endings, and with D3 chose the arrangement, and but for magnetic metals and some other magnets set the film's thinning and inner displacements and each slab's far face, which DFT holds as they are. r²SCAN+rVV10 in our DFT code (PAW, 480 eV, dipole correction) relaxed up to 6 Å on each side of the interface, and the same atoms of each slab alone, for up to three pairs of endings. The values are those of the pair with the highest work of separation less the cost of its two cuts, which is the potential's less what the bare slabs gain in DFT. Band edges are those of the unstrained bulk crystals in HSE06, plus any spin–orbit shift from r²SCAN in VASP, lined up by the atoms' potentials in each slab's middle, and followed to the interface along any field there.", "check_against_measurements": {"summary": "The valence offsets were compared with published measurements on 103 pairs, whatever face was measured, and the conduction offsets on 40, many of them derived from measured gaps. They were 0.91 and 0.93 eV off (root mean square). Half of the valence offsets were within 0.38 eV, but 19 missed by over 1 eV, and the worst by 3.9 eV. Sorted afterwards, those with a face that is said to be made neutral by a partly filled plane, or with a warning of a field, did no better than predicting no change, and those with a gap of over 6 eV were about 1.2 eV off. The work and the dipole are unchecked. About a fifth of the library was added after this comparison: most of its magnets, ordered alloys and semimetals, every crystal of over 24 atoms, and those with Pr, Nd or a noble gas.", "properties": {"valence offset": {"bar": "missed, with a mean error in a change of 0.92 eV, against a bar of 0.35 and 1.76 for predicting no change", "least_change_taken_as_resolved": "0.95 eV"}, "conduction offset": {"bar": "missed, with a mean error in a change of 0.70 eV, against a bar of 0.35 and 1.42 for predicting no change", "least_change_taken_as_resolved": "0.95 eV"}}}, "known_limit": "Our DFT code often warns that a k-mesh, which is shifted off Γ, lacks the crystal's symmetry. For 107 bulk crystals with that warning, the HSE06 gaps were within 0.1 eV of VASP's. Its effect on the slabs is untested.", "warnings": ["Nothing tests how far the two crystals would react in time, or whether this interface could be grown. Other faces, endings or oxygen contents can give very different values."], "caution": "Some of these results are doubtful; see the notes after them.", "substrate": {"formula": "GeS", "space_group": "Pnma", "lattice_lengths_A": [10.519, 3.602, 4.409], "face": "(001)", "cells_in_the_ending": 1, "outer_planes_before_relaxing": "Ge, S₂ at 1.6 Å, Ge at 2.2 Å", "on_the_relaxed_bare_face": "each element's outermost atom lies at a depth of 0.0 Å for Ge and 1.2 Å for S", "hse06_gap_eV": 1.69, "r2scan_rvv10_gap_without_spin_orbit_coupling_eV": 1.3, "spin_orbit_coupling_included": true, "bare_ionisation_energy_eV": 5.11, "bare_electron_affinity_eV": 3.42}, "film": {"formula": "InSb", "space_group": "F-43m", "lattice_lengths_A": [6.528, 6.528, 6.528], "face": "(110)", "cells_in_the_ending": 1, "outer_planes_before_relaxing": "InSb, InSb at 2.3 Å", "on_the_relaxed_bare_face": "each element's outermost atom lies at a depth of 0.0 Å for Sb and 0.9 Å for In", "note": "The lattice lengths are the unstrained crystal's, and the bare levels the strained film's.", "hse06_gap_eV": 0.09, "r2scan_rvv10_gap_without_spin_orbit_coupling_eV": 0.09, "spin_orbit_coupling_included": true, "bare_ionisation_energy_eV": 4.49, "bare_electron_affinity_eV": 4.41}, "fit": "4 cells of InSb(110) on 3 of GeS(001), with [1-11] along [010], in 113.7 Å² and 200 atoms; the film is strained by −1.3% and −4.4% in the plane and +2.3% along its normal", "values": {"valence_offset_eV": 0.6, "conduction_offset_eV": -1.0, "work_of_separation_J_per_m2": 0.29, "shortest_distance_across_A": 2.68, "interface_dipole_eV": -0.01, "alignment": "straddling (type I), with the lower conduction edge in InSb and the higher valence edge in InSb"}, "standard_errors": {}, "definitions": {"valence_offset_eV": "The film's valence edge less the substrate's.", "conduction_offset_eV": "The film's conduction edge less the substrate's.", "work_of_separation_J_per_m2": "The energy to part the interface into two relaxed slabs, with the film still strained.", "shortest_distance_across_A": "The shortest distance between an atom of the substrate and one of the film.", "interface_dipole_eV": "How far joining raises the film's levels against the substrate's, from where a common vacuum level puts them."}, "search": ["the learned potential PET-MAD, with D3's dispersion, relaxed 32 placings, and has a work of separation of 0.25 J/m² for this one", "GeS ends, before relaxing and in one cell of its face, in Ge, S₂ at 1.6 Å, Ge at 2.2 Å", "InSb ends, before relaxing and in one cell of its face, in InSb, InSb at 2.3 Å"], "other_endings": [], "bonding": "shortest distance across 2.68 Å (Sb–Ge, the film's atom first); contacts within 1.17 times their covalent radii and 0.7 Å of both atoms' shortest: Sb–Ge 0.9 per nm² at 2.68 Å, In–S 0.9 per nm² at 2.72 Å, In–Ge 0.9 per nm² at 2.73 Å", "structure": {"cell_A": [[-10.806, 0.0, 0.0], [-3.602, -10.519, 0.0], [0.0, 0.0, 60.48]], "symbols": "Ge S S Ge Ge S S Ge Ge S S Ge Ge S S Ge Ge S S Ge Ge S S Ge Ge S S Ge Ge S S Ge Ge S S Ge Ge S S Ge Ge S S Ge Ge S S Ge Ge S S Ge Ge S S Ge Ge S S Ge Ge S S Ge Ge S S Ge Ge S S Ge Ge S S Ge Ge S S Ge Ge S S Ge Ge S S Ge Ge S S Ge Ge S S Ge Ge S S Ge Ge S S Ge Ge S S Ge Ge S S Ge Ge S S Ge Ge S S Ge In Sb In Sb In Sb In Sb In Sb In Sb In Sb In Sb In Sb In Sb In Sb In Sb In Sb In Sb In Sb In Sb In Sb In Sb In Sb In Sb In Sb In Sb In Sb In Sb In Sb In Sb In Sb In Sb In Sb In Sb In Sb In Sb In Sb In Sb In Sb In Sb In Sb In Sb In Sb In Sb", "substrate_atoms": 120, "positions_from_the_learned_potential_A": [[-8.1, -10.05, 7.19], [-9.9, -9.04, 8.46], [-8.1, -1.59, 8.48], [-9.91, -6.6, 8.95], [-9.9, -1.27, 10.07], [-8.11, -6.89, 10.53], [-9.9, -3.63, 10.66], [-8.1, -9.26, 11.26], [-8.1, -3.94, 12.25], [-9.9, -8.91, 12.85], [-8.1, -1.59, 12.96], [-9.91, -6.56, 13.5], [-9.91, -1.3, 14.55], [-8.1, -6.85, 15.1], [-9.91, -3.66, 15.16], [-8.1, -9.22, 15.71], [-8.1, -3.96, 16.76], [-9.91, -8.92, 17.3], [-8.1, -1.59, 17.37], [-9.91, -6.56, 17.91], [-9.91, -1.3, 18.96], [-8.1, -6.85, 19.51], [-9.91, -3.66, 19.57], [-8.1, -9.22, 20.12], [-8.1, -3.96, 21.17], [-9.91, -8.92, 21.71], [-8.1, -1.59, 21.77], [-9.91, -6.56, 22.32], [-9.91, -1.3, 23.37], [-8.1, -6.87, 23.91], [-9.9, -3.65, 24.03], [-8.11, -9.23, 24.61], [-8.11, -3.98, 25.65], [-9.93, -8.91, 26.19], [-8.11, -1.6, 26.35], [-9.74, -6.56, 26.89], [-9.96, -1.26, 27.9], [-8.12, -7.08, 28.48], [-9.84, -3.64, 28.56], [-8.05, -3.0, 30.05], [-4.5, -10.05, 7.19], [-6.3, -9.04, 8.46], [-4.5, -1.59, 8.48], [-6.31, -6.6, 8.95], [-6.3, -1.27, 10.07], [-4.5, -6.89, 10.53], [-6.3, -3.63, 10.66], [-4.5, -9.26, 11.26], [-4.5, -3.94, 12.25], [-6.3, -8.91, 12.85], [-4.5, -1.59, 12.96], [-6.3, -6.56, 13.5], [-6.3, -1.3, 14.55], [-4.5, -6.85, 15.1], [-6.3, -3.66, 15.16], [-4.5, -9.22, 15.71], [-4.5, -3.96, 16.76], [-6.3, -8.92, 17.3], [-4.5, -1.59, 17.37], [-6.3, -6.56, 17.91], [-6.3, -1.3, 18.96], [-4.5, -6.85, 19.51], [-6.3, -3.66, 19.57], [-4.5, -9.22, 20.12], [-4.5, -3.96, 21.17], [-6.3, -8.92, 21.71], [-4.5, -1.59, 21.77], [-6.3, -6.56, 22.32], [-6.3, -1.3, 23.37], [-4.51, -6.86, 23.92], [-6.31, -3.65, 24.02], [-4.49, -9.21, 24.61], [-4.51, -4.0, 25.59], [-6.28, -8.96, 26.19], [-4.49, -1.62, 26.27], [-6.46, -6.63, 26.91], [-6.24, -1.28, 27.88], [-4.5, -6.9, 28.34], [-6.36, -3.72, 28.46], [-4.54, -4.85, 29.44], [-11.7, -10.05, 7.19], [-13.5, -9.04, 8.46], [-0.9, -1.59, 8.48], [-2.7, -6.6, 8.95], [-2.7, -1.27, 10.07], [-11.71, -6.89, 10.53], [-2.7, -3.63, 10.66], [-11.7, -9.26, 11.26], [-11.7, -3.94, 12.25], [-13.5, -8.91, 12.85], [-0.9, -1.59, 12.96], [-2.7, -6.56, 13.5], [-2.7, -1.3, 14.55], [-11.71, -6.85, 15.1], [-2.7, -3.66, 15.16], [-11.71, -9.22, 15.71], [-11.71, -3.96, 16.76], [-13.51, -8.92, 17.3], [-0.9, -1.59, 17.37], [-2.7, -6.56, 17.91], [-2.7, -1.3, 18.96], [-11.71, -6.85, 19.51], [-2.7, -3.66, 19.57], [-11.71, -9.22, 20.12], [-11.71, -3.96, 21.17], [-13.51, -8.92, 21.71], [-0.9, -1.59, 21.77], [-2.7, -6.56, 22.32], [-2.7, -1.3, 23.37], [-11.71, -6.85, 23.92], [-2.7, -3.66, 24.02], [-11.71, -9.21, 24.61], [-11.69, -3.99, 25.61], [-13.49, -8.87, 26.22], [-0.93, -1.62, 26.32], [-2.7, -6.48, 26.72], [-2.74, -1.28, 27.88], [-11.69, -6.75, 28.32], [-2.72, -3.77, 28.43], [-11.67, -4.76, 29.71], [-8.9, -3.36, 52.44], [-11.53, -3.54, 53.29], [-8.58, -7.76, 50.71], [-7.76, -5.08, 50.59], [-8.62, -3.76, 48.28], [-11.39, -3.72, 48.28], [-8.62, -7.7, 45.92], [-7.79, -5.04, 45.92], [-8.62, -3.76, 43.56], [-11.39, -3.72, 43.56], [-8.62, -7.7, 41.2], [-7.79, -5.04, 41.2], [-8.62, -3.76, 38.84], [-11.39, -3.72, 38.84], [-8.62, -7.7, 36.48], [-7.79, -5.04, 36.48], [-8.64, -3.78, 34.12], [-11.42, -3.79, 34.15], [-8.98, -7.55, 32.05], [-7.75, -5.04, 31.77], [-5.3, -0.73, 52.44], [-7.93, -0.91, 53.29], [-4.98, -5.13, 50.71], [-4.16, -2.45, 50.59], [-5.02, -1.13, 48.28], [-7.79, -1.09, 48.28], [-5.02, -5.07, 45.92], [-4.19, -2.41, 45.92], [-5.02, -1.13, 43.56], [-7.79, -1.09, 43.56], [-5.02, -5.07, 41.2], [-4.19, -2.41, 41.2], [-5.02, -1.13, 38.84], [-7.79, -1.09, 38.84], [-5.02, -5.07, 36.48], [-4.19, -2.41, 36.48], [-4.93, -1.08, 34.11], [-7.72, -1.15, 34.21], [-4.97, -4.68, 32.12], [-4.4, -2.01, 31.55], [-5.3, -8.62, 52.44], [-7.93, -8.79, 53.29], [-1.38, -2.5, 50.71], [-4.16, -10.34, 50.59], [-5.02, -9.02, 48.28], [-7.79, -8.98, 48.28], [-1.42, -2.44, 45.92], [-4.19, -10.3, 45.92], [-5.02, -9.02, 43.56], [-7.79, -8.98, 43.56], [-1.42, -2.44, 41.2], [-4.19, -10.3, 41.2], [-5.02, -9.02, 38.84], [-7.79, -8.98, 38.84], [-1.42, -2.44, 36.48], [-4.19, -10.3, 36.48], [-4.9, -9.15, 33.93], [-7.7, -8.93, 34.12], [-1.71, -2.13, 32.2], [-4.3, -10.22, 31.32], [-12.51, -5.99, 52.44], [-4.33, -6.16, 53.29], [-12.18, -10.39, 50.71], [-11.36, -7.71, 50.59], [-12.22, -6.39, 48.28], [-4.19, -6.35, 48.28], [-12.22, -10.33, 45.92], [-11.39, -7.67, 45.92], [-12.22, -6.39, 43.56], [-4.19, -6.35, 43.56], [-12.22, -10.33, 41.2], [-11.39, -7.67, 41.2], [-12.22, -6.39, 38.84], [-4.19, -6.35, 38.84], [-12.22, -10.33, 36.48], [-11.39, -7.67, 36.48], [-12.17, -6.51, 34.05], [-4.14, -6.41, 34.15], [-12.48, -10.23, 32.16], [-11.67, -7.64, 31.52]], "relaxed_positions_A": [[-8.1, -10.05, 7.19], [-9.9, -9.04, 8.46], [-8.1, -1.59, 8.48], [-9.91, -6.6, 8.95], [-9.9, -1.27, 10.07], [-8.11, -6.89, 10.53], [-9.9, -3.63, 10.66], [-8.1, -9.26, 11.26], [-8.1, -3.94, 12.25], [-9.9, -8.91, 12.85], [-8.1, -1.59, 12.96], [-9.91, -6.56, 13.5], [-9.91, -1.3, 14.55], [-8.1, -6.85, 15.1], [-9.91, -3.66, 15.16], [-8.1, -9.22, 15.71], [-8.1, -3.96, 16.76], [-9.91, -8.92, 17.3], [-8.1, -1.59, 17.37], [-9.91, -6.56, 17.91], [-9.91, -1.3, 18.96], [-8.1, -6.85, 19.51], [-9.91, -3.66, 19.57], [-8.1, -9.22, 20.12], [-8.1, -3.96, 21.17], [-9.91, -8.92, 21.71], [-8.1, -1.59, 21.77], [-9.91, -6.56, 22.32], [-9.91, -1.3, 23.37], [-8.1, -6.86, 23.92], [-9.91, -3.65, 24.0], [-8.12, -9.22, 24.6], [-8.11, -4.0, 25.6], [-9.93, -8.95, 26.19], [-8.1, -1.6, 26.29], [-9.68, -6.67, 27.03], [-9.93, -1.34, 27.87], [-8.16, -7.4, 28.75], [-9.83, -3.72, 28.5], [-8.04, -2.98, 29.95], [-4.5, -10.05, 7.19], [-6.3, -9.04, 8.46], [-4.5, -1.59, 8.48], [-6.31, -6.6, 8.95], [-6.3, -1.27, 10.07], [-4.5, -6.89, 10.53], [-6.3, -3.63, 10.66], [-4.5, -9.26, 11.26], [-4.5, -3.94, 12.25], [-6.3, -8.91, 12.85], [-4.5, -1.59, 12.96], [-6.3, -6.56, 13.5], [-6.3, -1.3, 14.55], [-4.5, -6.85, 15.1], [-6.3, -3.66, 15.16], [-4.5, -9.22, 15.71], [-4.5, -3.96, 16.76], [-6.3, -8.92, 17.3], [-4.5, -1.59, 17.37], [-6.3, -6.56, 17.91], [-6.3, -1.3, 18.96], [-4.5, -6.85, 19.51], [-6.3, -3.66, 19.57], [-4.5, -9.22, 20.12], [-4.5, -3.96, 21.17], [-6.3, -8.92, 21.71], [-4.5, -1.59, 21.77], [-6.3, -6.56, 22.32], [-6.3, -1.3, 23.37], [-4.52, -6.86, 23.93], [-6.31, -3.65, 23.99], [-4.5, -9.2, 24.6], [-4.51, -3.99, 25.57], [-6.3, -9.0, 26.21], [-4.49, -1.62, 26.2], [-6.53, -6.75, 27.07], [-6.25, -1.33, 27.84], [-4.47, -6.92, 28.32], [-6.36, -3.78, 28.38], [-4.53, -4.85, 29.39], [-11.7, -10.05, 7.19], [-13.5, -9.04, 8.46], [-0.9, -1.59, 8.48], [-2.7, -6.6, 8.95], [-2.7, -1.27, 10.07], [-11.71, -6.89, 10.53], [-2.7, -3.63, 10.66], [-11.7, -9.26, 11.26], [-11.7, -3.94, 12.25], [-13.5, -8.91, 12.85], [-0.9, -1.59, 12.96], [-2.7, -6.56, 13.5], [-2.7, -1.3, 14.55], [-11.71, -6.85, 15.1], [-2.7, -3.66, 15.16], [-11.71, -9.22, 15.71], [-11.71, -3.96, 16.76], [-13.51, -8.92, 17.3], [-0.9, -1.59, 17.37], [-2.7, -6.56, 17.91], [-2.7, -1.3, 18.96], [-11.71, -6.85, 19.51], [-2.7, -3.66, 19.57], [-11.71, -9.22, 20.12], [-11.71, -3.96, 21.17], [-13.51, -8.92, 21.71], [-0.9, -1.59, 21.77], [-2.7, -6.56, 22.32], [-2.7, -1.3, 23.37], [-11.7, -6.86, 23.93], [-2.7, -3.67, 24.01], [-11.71, -9.21, 24.58], [-11.69, -3.99, 25.58], [-13.5, -8.87, 26.18], [-0.91, -1.63, 26.26], [-2.71, -6.49, 26.61], [-2.73, -1.32, 27.82], [-11.74, -6.78, 28.25], [-2.74, -3.83, 28.29], [-11.72, -4.76, 29.63], [-8.87, -3.28, 52.29], [-11.5, -3.46, 53.14], [-8.55, -7.68, 50.57], [-7.73, -5.0, 50.44], [-8.59, -3.68, 48.13], [-11.36, -3.65, 48.13], [-8.59, -7.62, 45.77], [-7.75, -4.96, 45.77], [-8.59, -3.68, 43.41], [-11.36, -3.65, 43.41], [-8.59, -7.62, 41.05], [-7.75, -4.96, 41.05], [-8.59, -3.68, 38.69], [-11.36, -3.65, 38.69], [-8.59, -7.62, 36.33], [-7.75, -4.96, 36.33], [-8.65, -3.68, 34.02], [-11.42, -3.72, 34.0], [-8.81, -7.54, 31.39], [-7.73, -4.96, 31.72], [-5.27, -0.65, 52.29], [-7.9, -0.83, 53.14], [-4.95, -5.05, 50.57], [-4.12, -2.37, 50.44], [-4.99, -1.05, 48.13], [-7.75, -1.02, 48.13], [-4.99, -4.99, 45.77], [-4.15, -2.33, 45.77], [-4.99, -1.05, 43.41], [-7.75, -1.02, 43.41], [-4.99, -4.99, 41.05], [-4.15, -2.33, 41.05], [-4.99, -1.05, 38.69], [-7.75, -1.02, 38.69], [-4.99, -4.99, 36.33], [-4.15, -2.33, 36.33], [-4.89, -0.95, 33.98], [-7.68, -1.08, 34.06], [-4.96, -4.59, 32.07], [-4.38, -1.93, 31.41], [-5.27, -8.54, 52.29], [-7.9, -8.72, 53.14], [-1.34, -2.42, 50.57], [-4.12, -10.26, 50.44], [-4.99, -8.94, 48.13], [-7.75, -8.91, 48.13], [-1.38, -2.36, 45.77], [-4.15, -10.22, 45.77], [-4.99, -8.94, 43.41], [-7.75, -8.91, 43.41], [-1.38, -2.36, 41.05], [-4.15, -10.22, 41.05], [-4.99, -8.94, 38.69], [-7.75, -8.91, 38.69], [-1.38, -2.36, 36.33], [-4.15, -10.22, 36.33], [-4.98, -9.07, 33.82], [-7.76, -8.78, 33.85], [-1.69, -2.04, 32.06], [-4.3, -10.11, 31.2], [-12.47, -5.91, 52.29], [-4.29, -6.09, 53.14], [-12.15, -10.31, 50.57], [-11.33, -7.63, 50.44], [-12.19, -6.31, 48.13], [-4.15, -6.28, 48.13], [-12.19, -10.25, 45.77], [-11.36, -7.59, 45.77], [-12.19, -6.31, 43.41], [-4.15, -6.28, 43.41], [-12.19, -10.25, 41.05], [-11.36, -7.59, 41.05], [-12.19, -6.31, 38.69], [-4.15, -6.28, 38.69], [-12.19, -10.25, 36.33], [-11.36, -7.59, 36.33], [-12.1, -6.46, 33.9], [-4.09, -6.36, 34.03], [-12.49, -10.1, 32.09], [-11.6, -7.55, 31.38]], "largest_force_eV_per_A": 0.053}, "notes_on_the_results": {"warnings": ["r²SCAN inverts InSb's bands, at least with spin–orbit coupling, so its shifts are those of its p and s levels at Γ, which were told apart once beforehand. Its edges are less sure for that."]}, "run_times": ["structure search with the learned potential PET-MAD and D3 (200 atoms): 561 s on 16 vCPUs (Intel Xeon).", "r²SCAN+rVV10 potentials and edges of a bulk crystal in our DFT code, 2 runs (2 to 8 atoms): 5 to 6 s each on 16 vCPUs (AMD EPYC, Intel Xeon).", "HSE06 band edges of a bulk crystal in our DFT code, 2 runs (2 to 8 atoms): 6 s each on 16 vCPUs (AMD EPYC).", "r²SCAN+rVV10 relaxation of a slab in our DFT code, 3 runs (80 to 200 atoms): 108 to 1,065 s each on 16 vCPUs (AMD EPYC).", "r²SCAN+rVV10 single point of a slab in our DFT code, 3 runs (80 to 200 atoms): 29 to 189 s each on 16 vCPUs (AMD EPYC, Intel Xeon)."]}